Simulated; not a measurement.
{"series": "Adsorption of the chlorosilanes on 4H-SiC(0001), with one OH on each top Si atom, beyond DFT", "what_changes": "the number of Cl", "about": "These values are gathered from the members' own records, and the series may have further members that aren't given here. A pair of members is compared in the methods that have both. The methods disagree on it if two put it in opposite orders, each by more than any stated margin, and it's otherwise too close to tell if one is within that margin. Signs are counted likewise. A percentage is null where the mean size is within the margin. Agreement between methods doesn't show that they're right.", "quantities": [{"quantity": "adsorption energy, in eV", "methods_and_checks": ["Plane-wave PAW DFT, with one adsorbate in a periodic slab's cell. A learned potential proposed the poses, r²SCAN+rVV10 relaxed the best, and the other functionals took its lowest structure, which they relaxed again on metals and left as it was elsewhere, so another form may be lower in them. Each value is for the lowest structure found in which the adsorbate stays whole, counted from the clean slab and the free adsorbate, and is negative for binding. A member that reacted in every start, or in effect in its lowest structure, is missing. Reactions weren't searched for and no barrier was calculated, so a member with no remark on a lower product may be only metastable too. Members can also differ in their cell, as each one's coverage shows, and unlike surfaces in their slab's thickness and in how fully they're ended. The methods beyond DFT are single points on r²SCAN+rVV10's structures. The RPA takes the whole slab and PBEsol's orbitals, and rSE adds renormalised single excitations. A CCSD(T)-corrected value is RPA+rSE's on the slab, or failing that r²SCAN+rVV10's, plus CCSD(T)'s difference from it on a capped cluster."], "members": [{"member": "SiH4", "note": "1.0 per nm²; no bond to the surface; in r²SCAN+rVV10 its class is unchecked against measurements; in CCSD(T) its class is unchecked against measurements", "CCSD(T)-corrected": -0.18, "RPA+rSE": -0.18, "RPA": -0.13, "r²SCAN+rVV10": -0.2, "rev-vdW-DF2": -0.18, "RPBE-D3": -0.2, "HSE06-D3": -0.24, "ωB97M-V": -0.23}, {"member": "SiCl4", "note": "1.0 per nm²; no bond to the surface; in r²SCAN+rVV10 its class is unchecked against measurements; in CCSD(T) its class is unchecked against measurements", "CCSD(T)-corrected": -0.31, "RPA+rSE": -0.33, "RPA": -0.26, "r²SCAN+rVV10": -0.38, "rev-vdW-DF2": -0.32, "RPBE-D3": -0.35, "HSE06-D3": -0.44, "ωB97M-V": -0.42}], "agreement": {"margin": 0.05, "all methods": {"on_each_member's_sign": {"agree": 2, "disagree": 0}, "on_each_pair's_order": {"agree": 1, "disagree": 0}}, "RPA+rSE against CCSD(T)-corrected": {"on_each_member's_sign": {"agree": 2, "disagree": 0}, "on_each_pair's_order": {"agree": 1, "disagree": 0}, "mean_difference": -0.01, "mean_absolute_difference_as_percent_of_the_mean_size": 4.1, "mean_absolute_difference_in_changes_between_members_as_percent_of_their_mean_size": 15.4}, "RPA against CCSD(T)-corrected": {"on_each_member's_sign": {"agree": 2, "disagree": 0}, "on_each_pair's_order": {"agree": 1, "disagree": 0}, "mean_difference": 0.05, "mean_absolute_difference_as_percent_of_the_mean_size": 20.4, "mean_absolute_difference_in_changes_between_members_as_percent_of_their_mean_size": 0.0}, "r²SCAN+rVV10 against CCSD(T)-corrected": {"on_each_member's_sign": {"agree": 2, "disagree": 0}, "on_each_pair's_order": {"agree": 1, "disagree": 0}, "mean_difference": -0.045, "mean_absolute_difference_as_percent_of_the_mean_size": 18.4, "mean_absolute_difference_in_changes_between_members_as_percent_of_their_mean_size": 38.5}, "rev-vdW-DF2 against CCSD(T)-corrected": {"on_each_member's_sign": {"agree": 2, "disagree": 0}, "on_each_pair's_order": {"agree": 1, "disagree": 0}, "mean_difference": -0.005, "mean_absolute_difference_as_percent_of_the_mean_size": 2.0, "mean_absolute_difference_in_changes_between_members_as_percent_of_their_mean_size": 7.7}, "RPBE-D3 against CCSD(T)-corrected": {"on_each_member's_sign": {"agree": 2, "disagree": 0}, "on_each_pair's_order": {"agree": 1, "disagree": 0}, "mean_difference": -0.03, "mean_absolute_difference_as_percent_of_the_mean_size": 12.2, "mean_absolute_difference_in_changes_between_members_as_percent_of_their_mean_size": 15.4}, "HSE06-D3 against CCSD(T)-corrected": {"on_each_member's_sign": {"agree": 2, "disagree": 0}, "on_each_pair's_order": {"agree": 1, "disagree": 0}, "mean_difference": -0.095, "mean_absolute_difference_as_percent_of_the_mean_size": 38.8, "mean_absolute_difference_in_changes_between_members_as_percent_of_their_mean_size": 53.8}, "ωB97M-V against CCSD(T)-corrected": {"on_each_member's_sign": {"agree": 2, "disagree": 0}, "on_each_pair's_order": {"agree": 1, "disagree": 0}, "mean_difference": -0.08, "mean_absolute_difference_as_percent_of_the_mean_size": 32.7, "mean_absolute_difference_in_changes_between_members_as_percent_of_their_mean_size": 46.2}}}]}